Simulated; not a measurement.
{"material": "Cmcm ZrGe₂(010) on I-43m Ca₄Al₆O₁₃(100)", "family": "metals on semiconductors and insulators", "design": {"substrate": "Ca4Al6O13", "film": "ZrGe2", "fit": 1}, "method": "One abrupt interface between two stoichiometric slabs in vacuum, at 0 K, with the film strained to the substrate. Indices are on the axes of each space group's standard setting. Each crystal was relaxed beforehand in r²SCAN+rVV10 in VASP. The learned potential PET-MAD ranked its faces and endings, and with D3 chose the arrangement, and but for magnetic metals and some other magnets set the film's thinning and inner displacements and each slab's far face, which DFT holds as they are. r²SCAN+rVV10 in our DFT code (PAW, 480 eV, dipole correction) relaxed up to 6 Å on each side of the interface, and the same atoms of each slab alone, for up to three pairs of endings. The values are those of the pair with the highest work of separation less the cost of its two cuts, which is the potential's less what the bare slabs gain in DFT. Band edges are those of the unstrained bulk crystals in HSE06, plus any spin–orbit shift from r²SCAN in VASP, lined up by the atoms' potentials in each slab's middle, and followed to the interface along any field there.", "check_against_measurements": {"summary": "The barriers were compared with published measurements on 249 pairs, whatever face was measured and with a pair's two barriers related by its measured gap, and were 0.45 eV off for electrons and 0.53 for holes (root mean square), with the largest misses on wide gaps. Their differences between two substrates under one metal beat predicting none, though for electrons only narrowly without the gaps of over 5 eV, but those between two metals on one substrate didn't: they were 0.44 eV off against 0.38, though 70% of those measured at 0.2 eV or more had the right sign. The works were compared with those of 62 pairs, mostly from liquid drops on ceramics or glass and then raised by 28% (the median by which the solid metals' calculated surface energies exceed their liquids' measured surface tensions), and were 0.76 J/m² too high on average, most of all on nitrides, SiC and diamond, and their differences were worse than predicting none (1.04 against 0.54 J/m²). The dipole is unchecked. Where two metals' barriers were calculated to differ by 0.65 eV or more, the measured difference was typically a third of that, so a ranking of metals is the calculation's, and may not hold in real contacts. The 25 electron barriers that were calculated at 0.6 eV or less, with 1.5 eV or more for holes, were 0.5 eV too low on average. About a fifth of the library was added after this comparison: most of its magnets, ordered alloys and semimetals, every crystal of over 24 atoms, and those with Pr, Nd or a noble gas. Eleven electron barriers with those metals, seven of them Cr's, were then 0.77 eV off, or 0.43 without Cr on BN, which was 2.2 eV too low. Three more were stopped unfinished.", "properties": {"electron barrier": {"bar": "missed, with an error in a change of substrate of 0.63 eV, against a bar of 0.40 and 1.31 for predicting no change", "least_change_taken_as_resolved": "0.65 eV"}, "hole barrier": {"bar": "missed, with an error in a change of substrate of 0.80 eV, against a bar of 0.40 and 1.71 for predicting no change", "least_change_taken_as_resolved": "0.8 eV"}}, "failed": {"a barrier's change between two metals on one substrate": "an error of 0.44 eV, against a bar of 0.40 and 0.38 for predicting no change", "work of separation": "an error in a change of 1.04 J/m², against a bar of 0.45 and 0.54 for predicting no change"}}, "known_limit": "Against measurements of liquid metals on crystals with a gap, this method's works of separation did worse than predicting no change. They are those of ideal, clean faces, and can be many times the measured ones, above all on diamond, SiC and nitrides.", "warnings": ["Nothing tests how far the two crystals would react in time, or whether this interface could be grown. Other faces, endings or oxygen contents can give very different values."], "caution": "Some of these results are doubtful; see the notes after them.", "substrate": {"formula": "Ca4Al6O13", "space_group": "I-43m", "lattice_lengths_A": [8.784, 8.784, 8.784], "face": "(100)", "cells_in_the_ending": 1, "outer_planes_before_relaxing": "CaO, Al at 1.0 Å, CaO₃ at 1.9 Å, O₂ at 2.4 Å (the cut goes through a plane of Ca₂O₄, and leaves it partly filled, with CaO)", "on_the_relaxed_bare_face": "each element's outermost atom lies at a depth of 0.0 Å for O, 0.1 Å for Ca and 0.6 Å for Al", "hse06_gap_eV": 5.6, "r2scan_rvv10_gap_without_spin_orbit_coupling_eV": 4.43, "spin_orbit_coupling_included": false, "bare_ionisation_energy_eV": 6.26, "bare_electron_affinity_eV": 0.67}, "film": {"formula": "ZrGe2", "space_group": "Cmcm", "lattice_lengths_A": [3.81, 15.131, 3.762], "face": "(010)", "cells_in_the_ending": 1, "outer_planes_before_relaxing": "Zr, Ge at 0.7 Å, Ge at 2.5 Å", "on_the_relaxed_bare_face": "each element's outermost atom lies at a depth of 0.0 Å for Ge and 0.1 Å for Zr", "note": "The lattice lengths are the unstrained crystal's, and the bare levels the strained film's.", "bare_work_function_eV": 3.6}, "fit": "5 cells of ZrGe₂(010) on 1 of Ca₄Al₆O₁₃(100), with [201] along [001], in 77.2 Å² and 175 atoms; the film is strained by +4.4% and +3.1% in the plane and −2.5% along its normal", "values": {"electron_barrier_eV": 0.82, "hole_barrier_eV": 4.78, "work_of_separation_J_per_m2": 1.12, "shortest_distance_across_A": 2.01, "interface_dipole_eV": 2.11}, "standard_errors": {}, "definitions": {"electron_barrier_eV": "The substrate's conduction edge less the Fermi level.", "hole_barrier_eV": "The Fermi level less the substrate's valence edge.", "work_of_separation_J_per_m2": "The energy to part the interface into two relaxed slabs, with the film still strained.", "shortest_distance_across_A": "The shortest distance between an atom of the substrate and one of the film.", "interface_dipole_eV": "How far joining raises the film's levels against the substrate's, from where a common vacuum level puts them."}, "search": ["the learned potential PET-MAD, with D3's dispersion, relaxed 64 placings of 3 pairs of endings, and has a work of separation of 1.06 J/m² for this one", "Ca₄Al₆O₁₃ ends, before relaxing and in one cell of its face, in CaO, Al at 1.0 Å, CaO₃ at 1.9 Å, O₂ at 2.4 Å (the cut goes through a plane of Ca₂O₄, and leaves it partly filled, with CaO)", "ZrGe₂ ends, before relaxing and in one cell of its face, in Zr, Ge at 0.7 Å, Ge at 2.5 Å"], "other_endings": ["in the same DFT with ZrGe₂ ending in Ge₂, Zr at 2.2 Å, Ge at 2.9 Å, which ranks 0.34 J/m² behind: electron barrier 3.47 eV, hole barrier 2.12 eV, dipole +0.95 eV and work of separation 0.79 J/m², with a bare work function of 5.10 eV for ZrGe₂ and Ge–O nearest across (its joined cell's furthest atom, of Ca, moved 1.75 Å; less sure, for a rearranged joined cell and a rearranged bare slab)", "in the same DFT with ZrGe₂ ending in Ge, Zr at 0.7 Å, Ge₂ at 2.9 Å, which ranks 0.40 J/m² behind: electron barrier 2.51 eV, hole barrier 3.08 eV, dipole +1.03 eV and work of separation 0.65 J/m², with a bare work function of 4.21 eV for ZrGe₂ and Zr–O nearest across (its joined cell's furthest atom, of Ca, moved 2.15 Å; less sure, for a rearranged joined cell and a rearranged bare slab)"], "bonding": "shortest distance across 2.01 Å (Zr–O, the film's atom first); contacts within 1.17 times their covalent radii and 0.7 Å of both atoms' shortest: Zr–O 3.9 per nm² at 2.01–2.81 Å, Ge–Al 1.3 per nm² at 2.58 Å, Ge–Ca 2.6 per nm² at 2.86–3.19 Å, Zr–Al 1.3 per nm² at 3.27 Å, Zr–Ca 1.3 per nm² at 3.37 Å", "structure": {"cell_A": [[8.784, 0.0, 0.0], [0.0, 8.784, 0.0], [0.0, 0.0, 50.4]], "symbols": "O Ca Al Ca O O O O O Al Al Al Al O O O O O O O Ca Ca Al Al Ca Ca O O O O O O Al Al Al Al O O O O O O O Ca Ca Al Al Ca Ca O O O O O O Al Al Al Al O O O O O O O Ca Ca Al Al Ca Ca O O O O O O Al Al Al Al O O O O O O O Ca Ca Al Al Ca Ca O O O O O O Al Al Al Al O O O O O O Ca Al Ca O Ge Ge Zr Ge Ge Zr Ge Ge Zr Ge Ge Zr Ge Ge Zr Ge Ge Zr Ge Ge Zr Ge Ge Zr Ge Ge Zr Ge Ge Zr Ge Ge Zr Ge Ge Zr Ge Ge Zr Ge Ge Zr Ge Ge Zr Ge Ge Zr Ge Ge Zr Ge Ge Zr Ge Ge Zr Ge Ge Zr", "substrate_atoms": 115, "positions_from_the_learned_potential_A": [[0.8, 2.04, 6.91], [3.03, 1.89, 6.99], [0.29, 3.56, 7.48], [7.35, 1.17, 8.11], [4.99, 1.2, 8.01], [7.48, 3.46, 8.07], [1.29, 4.85, 7.91], [3.2, 3.09, 8.73], [5.71, 5.69, 8.57], [6.62, 4.37, 9.29], [4.61, 6.43, 9.58], [2.23, 4.42, 9.32], [4.48, 2.11, 9.43], [8.44, 0.33, 9.76], [3.15, 5.72, 10.08], [5.65, 3.17, 10.17], [3.62, 1.18, 10.65], [5.22, 7.58, 10.67], [1.28, 3.7, 10.61], [7.58, 5.14, 10.55], [7.53, 7.42, 10.78], [1.32, 1.42, 10.76], [0.0, 4.4, 11.57], [4.39, 8.78, 11.66], [2.99, 5.71, 12.43], [5.78, 3.04, 12.43], [0.77, 5.64, 12.55], [8.02, 3.18, 12.57], [3.18, 7.94, 12.62], [5.58, 0.81, 12.63], [7.55, 7.55, 13.02], [1.23, 1.23, 13.02], [2.2, 8.78, 13.81], [0.0, 2.2, 13.81], [6.59, 0.0, 13.81], [0.0, 6.59, 13.81], [4.39, 4.39, 13.81], [7.55, 1.23, 14.59], [1.23, 7.55, 14.59], [8.0, 5.62, 15.04], [0.79, 3.16, 15.04], [5.62, 8.0, 15.04], [3.16, 0.79, 15.04], [3.04, 3.04, 15.16], [5.74, 5.74, 15.16], [4.39, 0.0, 16.0], [0.0, 4.39, 16.0], [7.43, 1.35, 16.85], [1.35, 7.43, 16.85], [5.18, 1.23, 16.97], [3.6, 7.55, 16.97], [7.55, 3.6, 16.97], [1.23, 5.18, 16.97], [3.16, 3.16, 17.41], [5.62, 5.62, 17.41], [6.59, 4.39, 18.2], [4.39, 6.59, 18.2], [2.2, 4.39, 18.2], [4.39, 2.2, 18.2], [0.0, 0.0, 18.2], [3.16, 5.62, 18.98], [5.62, 3.16, 18.98], [3.6, 1.23, 19.43], [5.18, 7.55, 19.43], [1.23, 3.6, 19.43], [7.55, 5.18, 19.43], [7.43, 7.43, 19.55], [1.35, 1.35, 19.55], [0.0, 4.39, 20.39], [4.39, 0.0, 20.39], [3.04, 5.74, 21.24], [5.74, 3.04, 21.24], [0.79, 5.62, 21.36], [8.0, 3.16, 21.36], [3.16, 8.0, 21.36], [5.62, 0.79, 21.36], [7.55, 7.55, 21.8], [1.23, 1.23, 21.8], [2.2, 8.78, 22.59], [0.0, 2.2, 22.59], [6.59, 0.0, 22.59], [0.0, 6.59, 22.59], [4.39, 4.39, 22.59], [7.55, 1.23, 23.38], [1.23, 7.55, 23.38], [8.14, 5.7, 23.97], [0.93, 3.23, 23.68], [5.59, 7.98, 23.81], [3.2, 0.8, 23.81], [3.09, 3.03, 24.06], [5.9, 5.79, 23.5], [4.25, 8.58, 24.76], [0.19, 4.36, 24.76], [7.15, 1.29, 25.68], [1.0, 7.4, 25.58], [4.92, 0.64, 26.11], [3.31, 7.33, 25.58], [7.77, 3.52, 25.69], [1.44, 5.03, 25.83], [2.67, 2.61, 26.66], [5.47, 5.42, 25.65], [6.51, 4.3, 26.54], [4.1, 6.09, 26.41], [2.14, 4.21, 27.22], [4.18, 1.8, 27.14], [0.06, 0.29, 26.65], [3.52, 5.18, 27.72], [5.46, 2.99, 27.01], [3.91, 1.48, 28.86], [1.13, 4.0, 28.64], [7.01, 5.08, 28.03], [0.85, 1.52, 28.24], [8.22, 4.32, 29.03], [5.07, 3.9, 28.97], [7.54, 2.67, 29.17], [3.71, 5.28, 43.46], [4.58, 7.9, 43.49], [2.82, 7.02, 41.22], [5.46, 6.14, 40.9], [4.58, 7.91, 39.0], [3.7, 5.27, 38.33], [1.95, 4.39, 36.17], [2.83, 7.03, 36.17], [4.57, 7.94, 34.03], [3.6, 5.33, 33.26], [2.85, 7.01, 30.89], [1.89, 4.41, 31.07], [0.19, 3.52, 43.46], [1.07, 6.15, 43.49], [8.09, 5.27, 41.22], [1.94, 4.39, 40.9], [1.07, 6.15, 39.0], [0.19, 3.52, 38.33], [7.22, 2.63, 36.17], [8.1, 5.27, 36.17], [1.03, 6.12, 34.02], [0.24, 3.5, 33.26], [8.05, 5.22, 31.44], [7.33, 2.49, 31.18], [5.46, 1.76, 43.46], [6.34, 4.39, 43.49], [4.58, 3.51, 41.22], [7.21, 2.63, 40.9], [6.34, 4.39, 39.0], [5.46, 1.76, 38.33], [3.7, 0.88, 36.17], [4.58, 3.52, 36.17], [6.34, 4.38, 34.02], [5.47, 1.71, 33.32], [4.55, 3.48, 31.7], [3.79, 0.88, 30.78], [1.95, 0.01, 43.46], [2.83, 2.63, 43.49], [1.07, 1.75, 41.22], [3.7, 0.87, 40.9], [2.82, 2.64, 39.0], [1.95, 0.0, 38.33], [0.19, 7.9, 36.17], [1.07, 1.76, 36.17], [2.84, 2.61, 34.01], [2.02, 8.73, 33.17], [1.19, 1.68, 31.43], [0.21, 7.8, 31.32], [7.22, 7.03, 43.46], [8.1, 0.88, 43.49], [6.34, 8.78, 41.22], [0.19, 7.9, 40.9], [8.1, 0.88, 39.0], [7.22, 7.03, 38.33], [5.46, 6.15, 36.17], [6.34, 0.0, 36.17], [8.15, 0.89, 34.04], [7.2, 7.08, 33.41], [6.36, 8.74, 31.45], [5.46, 6.19, 31.41]], "relaxed_positions_A": [[0.8, 2.04, 6.91], [3.03, 1.89, 6.99], [0.29, 3.56, 7.48], [7.35, 1.17, 8.11], [4.99, 1.2, 8.01], [7.48, 3.46, 8.07], [1.29, 4.85, 7.91], [3.2, 3.09, 8.73], [5.71, 5.69, 8.57], [6.62, 4.37, 9.29], [4.61, 6.43, 9.58], [2.23, 4.42, 9.32], [4.48, 2.11, 9.43], [8.44, 0.33, 9.76], [3.15, 5.72, 10.08], [5.65, 3.17, 10.17], [3.62, 1.18, 10.65], [5.22, 7.58, 10.67], [1.28, 3.7, 10.61], [7.58, 5.14, 10.55], [7.53, 7.42, 10.78], [1.32, 1.42, 10.76], [0.0, 4.4, 11.57], [4.39, 8.78, 11.66], [2.99, 5.71, 12.43], [5.78, 3.04, 12.43], [0.77, 5.64, 12.55], [8.02, 3.18, 12.57], [3.18, 7.94, 12.62], [5.58, 0.81, 12.63], [7.55, 7.55, 13.02], [1.23, 1.23, 13.02], [2.2, 8.78, 13.81], [0.0, 2.2, 13.81], [6.59, 0.0, 13.81], [0.0, 6.59, 13.81], [4.39, 4.39, 13.81], [7.55, 1.23, 14.59], [1.23, 7.55, 14.59], [8.0, 5.62, 15.04], [0.79, 3.16, 15.04], [5.62, 8.0, 15.04], [3.16, 0.79, 15.04], [3.04, 3.04, 15.16], [5.74, 5.74, 15.16], [4.39, 0.0, 16.0], [0.0, 4.39, 16.0], [7.43, 1.35, 16.85], [1.35, 7.43, 16.85], [5.18, 1.23, 16.97], [3.6, 7.55, 16.97], [7.55, 3.6, 16.97], [1.23, 5.18, 16.97], [3.16, 3.16, 17.41], [5.62, 5.62, 17.41], [6.59, 4.39, 18.2], [4.39, 6.59, 18.2], [2.2, 4.39, 18.2], [4.39, 2.2, 18.2], [0.0, 0.0, 18.2], [3.16, 5.62, 18.98], [5.62, 3.16, 18.98], [3.6, 1.23, 19.43], [5.18, 7.55, 19.43], [1.23, 3.6, 19.43], [7.55, 5.18, 19.43], [7.43, 7.43, 19.55], [1.35, 1.35, 19.55], [0.0, 4.39, 20.39], [4.39, 0.0, 20.39], [3.04, 5.74, 21.24], [5.74, 3.04, 21.24], [0.79, 5.62, 21.36], [8.0, 3.16, 21.36], [3.16, 8.0, 21.36], [5.62, 0.79, 21.36], [7.55, 7.55, 21.8], [1.23, 1.23, 21.8], [2.2, 8.78, 22.59], [0.0, 2.2, 22.59], [6.59, 0.0, 22.59], [0.0, 6.59, 22.59], [4.39, 4.39, 22.59], [7.55, 1.23, 23.38], [1.23, 7.55, 23.38], [8.12, 5.67, 23.92], [0.92, 3.24, 23.65], [5.58, 7.98, 23.78], [3.21, 0.8, 23.8], [3.07, 3.02, 24.11], [5.88, 5.78, 23.57], [4.25, 8.58, 24.77], [0.18, 4.36, 24.75], [7.16, 1.3, 25.73], [1.02, 7.41, 25.63], [4.92, 0.63, 26.11], [3.34, 7.29, 25.55], [7.75, 3.52, 25.65], [1.41, 5.03, 25.81], [2.71, 2.61, 26.53], [5.56, 5.5, 25.72], [6.54, 4.31, 26.58], [4.15, 6.11, 26.46], [2.14, 4.17, 27.16], [4.2, 1.83, 27.13], [0.09, 0.31, 26.65], [3.54, 5.11, 27.68], [5.5, 2.99, 26.99], [3.9, 1.63, 28.87], [1.11, 3.89, 28.54], [7.04, 5.05, 28.08], [0.87, 1.47, 28.28], [8.26, 4.27, 29.05], [5.08, 3.84, 29.0], [7.52, 2.65, 29.23], [3.73, 5.3, 43.5], [4.6, 7.93, 43.52], [2.84, 7.05, 41.25], [5.48, 6.17, 40.93], [4.6, 7.93, 39.03], [3.72, 5.3, 38.37], [1.96, 4.42, 36.2], [2.85, 7.05, 36.21], [4.63, 7.97, 34.09], [3.62, 5.39, 33.29], [2.88, 7.01, 30.46], [1.98, 4.48, 31.15], [0.21, 3.55, 43.5], [1.09, 6.17, 43.52], [8.11, 5.29, 41.25], [1.96, 4.41, 40.93], [1.09, 6.17, 39.03], [0.21, 3.54, 38.37], [7.24, 2.66, 36.2], [8.12, 5.3, 36.21], [1.03, 6.15, 34.08], [0.24, 3.56, 33.38], [8.11, 5.26, 31.44], [7.34, 2.52, 31.23], [5.48, 1.79, 43.5], [6.36, 4.41, 43.52], [4.6, 3.54, 41.25], [7.23, 2.66, 40.93], [6.36, 4.42, 39.03], [5.48, 1.79, 38.37], [3.72, 0.9, 36.2], [4.6, 3.54, 36.21], [6.38, 4.41, 34.07], [5.5, 1.74, 33.47], [4.6, 3.5, 31.8], [3.75, 0.87, 30.77], [1.97, 0.03, 43.5], [2.85, 2.66, 43.52], [1.09, 1.78, 41.25], [3.72, 0.9, 40.93], [2.84, 2.66, 39.03], [1.97, 0.03, 38.37], [0.21, 7.93, 36.2], [1.09, 1.78, 36.21], [2.86, 2.63, 34.06], [2.06, 8.75, 33.21], [1.18, 1.7, 31.45], [0.32, 7.81, 31.27], [7.24, 7.06, 43.5], [8.12, 0.9, 43.52], [6.36, 8.81, 41.25], [0.21, 7.93, 40.93], [8.11, 0.9, 39.03], [7.24, 7.06, 38.37], [5.48, 6.17, 36.2], [6.36, 0.03, 36.21], [8.16, 0.9, 34.06], [7.24, 7.07, 33.45], [6.37, 8.74, 31.49], [5.42, 6.2, 31.38]], "largest_force_eV_per_A": 0.07}, "notes_on_the_results": {"warnings": ["Ca₄Al₆O₁₃'s bare levels, and so the dipole, are those of its partly filled plane, and may be far from a real surface's. So may the line-up, where the crystals hardly bond.", "The joined cell has rearranged, moving an atom of Ca in Ca₄Al₆O₁₃ by 1.5 Å and an atom of Ge in ZrGe₂ by 1.2 Å, and another search could end elsewhere.", "Alone, the slab of Ca₄Al₆O₁₃ has rearranged, moving an atom of Ca by 1.4 Å. Its bare levels are that slab's, and the work is measured against it."]}, "run_times": ["structure search with the learned potential PET-MAD and D3 (175 atoms): 850 s on 16 vCPUs (AMD EPYC).", "r²SCAN+rVV10 potentials and edges of a bulk crystal in our DFT code (23 atoms): 21 s on 16 vCPUs (Intel Xeon).", "HSE06 band edges of a bulk crystal in our DFT code (23 atoms): 90 s on 16 vCPUs (AMD EPYC).", "r²SCAN+rVV10 relaxation of a slab in our DFT code, 7 runs (60 to 175 atoms): 30 to 643 s each on 16 vCPUs (AMD EPYC).", "r²SCAN+rVV10 single point of a slab in our DFT code, 3 runs (175 atoms): 252 to 785 s each on 60 vCPUs (AMD EPYC, Intel Xeon).", "r²SCAN+rVV10 single point of a slab in our DFT code, 4 runs (60 to 115 atoms): 30 to 104 s each on 16 vCPUs (AMD EPYC, Intel Xeon)."]}